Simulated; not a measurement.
{"material": "R-3 MgPdF₆(01-12) on F-43m BAs(110)", "family": "junctions of semiconductors and insulators", "design": {"substrate": "BAs", "film": "MgPdF6", "fit": 1}, "method": "One abrupt interface between two stoichiometric slabs in vacuum, at 0 K, with the film strained to the substrate. Indices are on the axes of each space group's standard setting. Each crystal was relaxed beforehand in r²SCAN+rVV10 in VASP. The learned potential PET-MAD ranked its faces and endings, and with D3 chose the arrangement, and but for magnetic metals and some other magnets set the film's thinning and inner displacements and each slab's far face, which DFT holds as they are. r²SCAN+rVV10 in our DFT code (PAW, 480 eV, dipole correction) relaxed up to 6 Å on each side of the interface, and the same atoms of each slab alone, for up to three pairs of endings. The values are those of the pair with the highest work of separation less the cost of its two cuts, which is the potential's less what the bare slabs gain in DFT. Band edges are those of the unstrained bulk crystals in HSE06, plus any spin–orbit shift from r²SCAN in VASP, lined up by the atoms' potentials in each slab's middle, and followed to the interface along any field there.", "check_against_measurements": {"summary": "The valence offsets were compared with published measurements on 103 pairs, whatever face was measured, and the conduction offsets on 40, many of them derived from measured gaps. They were 0.91 and 0.93 eV off (root mean square). Half of the valence offsets were within 0.38 eV, but 19 missed by over 1 eV, and the worst by 3.9 eV. Sorted afterwards, those with a face that is said to be made neutral by a partly filled plane, or with a warning of a field, did no better than predicting no change, and those with a gap of over 6 eV were about 1.2 eV off. The work and the dipole are unchecked. About a fifth of the library was added after this comparison: most of its magnets, ordered alloys and semimetals, every crystal of over 24 atoms, and those with Pr, Nd or a noble gas.", "properties": {"valence offset": {"bar": "missed, with a mean error in a change of 0.92 eV, against a bar of 0.35 and 1.76 for predicting no change", "least_change_taken_as_resolved": "0.95 eV"}, "conduction offset": {"bar": "missed, with a mean error in a change of 0.70 eV, against a bar of 0.35 and 1.42 for predicting no change", "least_change_taken_as_resolved": "0.95 eV"}}}, "known_limit": "Our DFT code often warns that a k-mesh, which is shifted off Γ, lacks the crystal's symmetry. For 107 bulk crystals with that warning, the HSE06 gaps were within 0.1 eV of VASP's. Its effect on the slabs is untested.", "warnings": ["Nothing tests how far the two crystals would react in time, or whether this interface could be grown. Other faces, endings or oxygen contents can give very different values."], "caution": "Some of these results are doubtful; see the notes after them.", "substrate": {"formula": "BAs", "space_group": "F-43m", "lattice_lengths_A": [4.78, 4.78, 4.78], "face": "(110)", "cells_in_the_ending": 1, "outer_planes_before_relaxing": "BAs, BAs at 1.7 Å", "on_the_relaxed_bare_face": "each element's outermost atom lies at a depth of 0.0 Å for As and 0.5 Å for B", "hse06_gap_eV": 1.75, "r2scan_rvv10_gap_without_spin_orbit_coupling_eV": 1.34, "spin_orbit_coupling_included": true, "bare_ionisation_energy_eV": 5.45, "bare_electron_affinity_eV": 3.7}, "film": {"formula": "MgPdF6", "space_group": "R-3", "lattice_lengths_A": [4.859, 4.859, 13.521], "face": "(01-12)", "cells_in_the_ending": 1, "outer_planes_before_relaxing": "F, F₂ at 1.2 Å, MgPd at 1.8 Å, F₂ at 2.3 Å (the cut goes through a plane of F₂, and leaves it partly filled, with F)", "on_the_relaxed_bare_face": "each element's outermost atom lies at a depth of 0.0 Å for F, 1.7 Å for Pd and 1.9 Å for Mg", "note": "The lattice lengths are the unstrained crystal's, and the bare levels the strained film's.", "hse06_gap_eV": 4.24, "r2scan_rvv10_gap_without_spin_orbit_coupling_eV": 2.47, "spin_orbit_coupling_included": true, "bare_ionisation_energy_eV": 11.14, "bare_electron_affinity_eV": 6.9}, "fit": "2 cells of MgPdF₆(01-12) on 3 of BAs(110), with [2-1-10] along [001], in 48.5 Å² and 180 atoms; the film is strained by −1.6% and −4.5% in the plane and +0.7% along its normal", "values": {"valence_offset_eV": -2.71, "conduction_offset_eV": -0.23, "work_of_separation_J_per_m2": 2.23, "shortest_distance_across_A": 1.33, "interface_dipole_eV": 2.97, "alignment": "staggered (type II), with the lower conduction edge in MgPdF₆ and the higher valence edge in BAs"}, "standard_errors": {}, "definitions": {"valence_offset_eV": "The film's valence edge less the substrate's.", "conduction_offset_eV": "The film's conduction edge less the substrate's.", "work_of_separation_J_per_m2": "The energy to part the interface into two relaxed slabs, with the film still strained.", "shortest_distance_across_A": "The shortest distance between an atom of the substrate and one of the film.", "interface_dipole_eV": "How far joining raises the film's levels against the substrate's, from where a common vacuum level puts them."}, "search": ["the learned potential PET-MAD, with D3's dispersion, relaxed 32 placings, and has a work of separation of 2.49 J/m² for this one", "BAs ends, before relaxing and in one cell of its face, in BAs, BAs at 1.7 Å", "MgPdF₆ ends, before relaxing and in one cell of its face, in F, F₂ at 1.2 Å, MgPd at 1.8 Å, F₂ at 2.3 Å (the cut goes through a plane of F₂, and leaves it partly filled, with F)"], "other_endings": [], "bonding": "shortest distance across 1.33 Å (F–B, the film's atom first); contacts within 1.17 times their covalent radii and 0.7 Å of both atoms' shortest: F–B 4.1 per nm² at 1.33–1.36 Å, F–As 4.1 per nm² at 1.74–1.82 Å", "structure": {"cell_A": [[0.0, 4.78, 0.0], [-10.141, 0.0, 0.0], [0.0, 0.0, 60.48]], "symbols": "B As B As B As B As B As B As B As B As B As B As B As B As B As B As B As B As B As B As B As B As B As B As B As B As B As B As B As B As B As B As B As B As B As B As B As B As B As B As B As B As B As B As F F F Mg Pd F F F F F F Mg Pd F F F F F F Mg Pd F F F F F F Mg Pd F F F F F F Mg Pd F F F F F F Mg Pd F F F F F F Mg Pd F F F F F F Mg Pd F F F F F F Mg Pd F F F F F F Mg Pd F F F F F F Mg Pd F F F F F F Mg Pd F F F", "substrate_atoms": 84, "positions_from_the_learned_potential_A": [[-5.07, 2.12, 8.05], [-6.76, 1.12, 7.52], [-6.76, 4.78, 9.34], [-5.07, 3.61, 9.36], [-5.07, 2.38, 11.06], [-6.76, 1.19, 11.05], [-6.76, 0.0, 12.74], [-5.07, 3.59, 12.74], [-5.07, 2.39, 14.43], [-6.76, 1.2, 14.43], [-6.76, 0.0, 16.12], [-5.07, 3.59, 16.12], [-5.07, 2.39, 17.81], [-6.76, 1.2, 17.81], [-6.76, 4.78, 19.5], [-5.07, 3.59, 19.5], [-5.07, 2.39, 21.19], [-6.76, 1.2, 21.19], [-6.76, 0.0, 22.88], [-5.07, 3.59, 22.88], [-5.07, 2.39, 24.57], [-6.76, 1.2, 24.57], [-6.74, 0.01, 26.26], [-5.06, 3.58, 26.26], [-5.06, 2.39, 27.96], [-6.74, 1.16, 27.97], [-6.76, 4.77, 29.76], [-5.0, 3.67, 29.56], [-1.69, 2.12, 8.05], [-3.38, 1.12, 7.52], [-3.38, 4.78, 9.34], [-1.69, 3.61, 9.36], [-1.69, 2.38, 11.06], [-3.38, 1.19, 11.05], [-3.38, 0.0, 12.74], [-1.69, 3.59, 12.74], [-1.69, 2.39, 14.43], [-3.38, 1.2, 14.43], [-3.38, 0.0, 16.12], [-1.69, 3.59, 16.12], [-1.69, 2.39, 17.81], [-3.38, 1.2, 17.81], [-3.38, 4.78, 19.5], [-1.69, 3.59, 19.5], [-1.69, 2.39, 21.19], [-3.38, 1.2, 21.19], [-3.38, 0.0, 22.88], [-1.69, 3.59, 22.88], [-1.69, 2.39, 24.57], [-3.38, 1.2, 24.57], [-3.38, 4.77, 26.26], [-1.68, 3.58, 26.24], [-1.69, 2.4, 27.92], [-3.36, 1.2, 27.93], [-3.27, 0.02, 29.68], [-1.66, 3.5, 29.64], [-8.45, 2.12, 8.05], [-0.0, 1.12, 7.52], [-0.0, 4.78, 9.34], [-8.45, 3.61, 9.36], [-8.45, 2.38, 11.06], [-10.14, 1.19, 11.05], [0.0, 0.0, 12.74], [-8.45, 3.59, 12.74], [-8.45, 2.39, 14.43], [0.0, 1.2, 14.43], [0.0, 0.0, 16.12], [-8.45, 3.59, 16.12], [-8.45, 2.39, 17.81], [0.0, 1.2, 17.81], [0.0, 4.78, 19.5], [-8.45, 3.59, 19.5], [-8.45, 2.39, 21.19], [0.0, 1.2, 21.19], [0.0, 0.0, 22.88], [-8.45, 3.59, 22.88], [-8.45, 2.39, 24.57], [0.0, 1.2, 24.57], [-10.13, 4.77, 26.25], [-8.44, 3.59, 26.25], [-8.43, 2.38, 27.96], [-0.0, 1.23, 27.93], [-0.08, 4.56, 29.3], [-8.49, 3.62, 29.6], [-4.0, 0.52, 52.96], [-3.34, 3.01, 51.86], [-5.89, 3.75, 51.88], [-1.77, 2.28, 51.02], [-4.27, 4.57, 51.27], [-2.63, 0.58, 50.67], [-5.19, 1.37, 50.7], [-4.54, 3.85, 49.46], [-1.99, 2.99, 49.25], [-6.41, 0.63, 48.16], [-3.86, 1.43, 48.15], [-4.76, 4.57, 47.59], [-2.23, 2.19, 47.53], [-5.66, 2.95, 46.96], [-3.1, 3.77, 46.95], [-2.44, 1.46, 45.78], [-4.95, 0.53, 45.7], [-4.29, 3.0, 44.53], [-1.74, 3.82, 44.53], [-2.63, 2.19, 43.94], [-5.17, 4.58, 43.94], [-3.53, 0.56, 43.36], [-6.05, 1.38, 43.36], [-5.39, 3.85, 42.19], [-2.83, 2.92, 42.1], [-2.16, 0.61, 40.93], [-4.68, 1.43, 40.93], [-5.58, 4.58, 40.35], [-3.05, 2.19, 40.35], [-1.41, 2.95, 39.77], [-3.93, 3.77, 39.76], [-3.26, 1.46, 38.59], [-5.77, 0.53, 38.51], [-5.11, 3.0, 37.33], [-2.56, 3.82, 37.33], [-3.46, 2.19, 36.76], [-6.01, 4.6, 36.77], [-4.37, 0.58, 36.13], [-1.84, 1.36, 36.11], [-6.29, 3.84, 35.05], [-3.73, 2.75, 34.57], [-4.34, 0.26, 33.46], [-7.06, 1.08, 33.22], [-7.88, 4.2, 33.82], [-5.38, 1.96, 33.56], [-4.84, 2.58, 30.91], [-6.5, 3.45, 32.72], [-6.8, 0.83, 30.8], [-9.07, 0.52, 52.96], [-8.41, 3.01, 51.86], [-0.81, 3.75, 51.88], [-6.84, 2.28, 51.02], [-9.34, 4.57, 51.27], [-7.7, 0.58, 50.67], [-0.11, 1.37, 50.7], [-9.61, 3.85, 49.46], [-7.06, 2.99, 49.25], [-1.34, 0.63, 48.16], [-8.93, 1.43, 48.15], [-9.83, 4.57, 47.59], [-7.3, 2.19, 47.53], [-0.59, 2.95, 46.96], [-8.17, 3.77, 46.95], [-7.51, 1.46, 45.78], [-10.02, 0.53, 45.7], [-9.36, 3.0, 44.53], [-6.81, 3.82, 44.53], [-7.7, 2.19, 43.94], [-0.1, 4.58, 43.94], [-8.6, 0.56, 43.36], [-0.98, 1.38, 43.36], [-0.32, 3.85, 42.19], [-7.9, 2.92, 42.1], [-7.23, 0.61, 40.93], [-9.75, 1.43, 40.93], [-0.51, 4.58, 40.35], [-8.12, 2.19, 40.35], [-6.48, 2.95, 39.77], [-9.0, 3.77, 39.76], [-8.33, 1.46, 38.59], [-0.7, 0.53, 38.51], [-0.04, 3.0, 37.33], [-7.63, 3.82, 37.33], [-8.55, 2.22, 36.68], [-0.92, 4.57, 36.75], [-9.43, 0.56, 36.06], [-6.91, 1.35, 36.06], [-1.25, 3.77, 35.04], [-8.77, 2.9, 34.85], [-9.34, 0.11, 32.59], [-1.79, 1.06, 33.42], [-2.65, 4.16, 33.76], [-0.3, 1.76, 32.44], [-8.83, 2.56, 31.02], [-1.52, 3.33, 32.36], [-3.16, 0.75, 30.82]], "relaxed_positions_A": [[-5.07, 2.12, 8.05], [-6.76, 1.12, 7.52], [-6.76, 4.78, 9.34], [-5.07, 3.61, 9.36], [-5.07, 2.38, 11.06], [-6.76, 1.19, 11.05], [-6.76, 0.0, 12.74], [-5.07, 3.59, 12.74], [-5.07, 2.39, 14.43], [-6.76, 1.2, 14.43], [-6.76, 0.0, 16.12], [-5.07, 3.59, 16.12], [-5.07, 2.39, 17.81], [-6.76, 1.2, 17.81], [-6.76, 4.78, 19.5], [-5.07, 3.59, 19.5], [-5.07, 2.39, 21.19], [-6.76, 1.2, 21.19], [-6.76, 0.0, 22.88], [-5.07, 3.59, 22.88], [-5.07, 2.39, 24.57], [-6.76, 1.2, 24.57], [-6.75, -0.01, 26.25], [-5.07, 3.58, 26.26], [-5.06, 2.37, 27.96], [-6.75, 1.15, 27.96], [-6.74, 4.76, 29.8], [-5.01, 3.63, 29.57], [-1.69, 2.12, 8.05], [-3.38, 1.12, 7.52], [-3.38, 4.78, 9.34], [-1.69, 3.61, 9.36], [-1.69, 2.38, 11.06], [-3.38, 1.19, 11.05], [-3.38, 0.0, 12.74], [-1.69, 3.59, 12.74], [-1.69, 2.39, 14.43], [-3.38, 1.2, 14.43], [-3.38, 0.0, 16.12], [-1.69, 3.59, 16.12], [-1.69, 2.39, 17.81], [-3.38, 1.2, 17.81], [-3.38, 4.78, 19.5], [-1.69, 3.59, 19.5], [-1.69, 2.39, 21.19], [-3.38, 1.2, 21.19], [-3.38, 0.0, 22.88], [-1.69, 3.59, 22.88], [-1.69, 2.39, 24.57], [-3.38, 1.2, 24.57], [-3.38, 4.78, 26.27], [-1.69, 3.58, 26.25], [-1.68, 2.4, 27.91], [-3.35, 1.18, 27.97], [-3.25, -0.03, 29.7], [-1.67, 3.38, 29.77], [-8.45, 2.12, 8.05], [-0.0, 1.12, 7.52], [-0.0, 4.78, 9.34], [-8.45, 3.61, 9.36], [-8.45, 2.38, 11.06], [-10.14, 1.19, 11.05], [0.0, 0.0, 12.74], [-8.45, 3.59, 12.74], [-8.45, 2.39, 14.43], [0.0, 1.2, 14.43], [0.0, 0.0, 16.12], [-8.45, 3.59, 16.12], [-8.45, 2.39, 17.81], [0.0, 1.2, 17.81], [0.0, 4.78, 19.5], [-8.45, 3.59, 19.5], [-8.45, 2.39, 21.19], [0.0, 1.2, 21.19], [0.0, 0.0, 22.88], [-8.45, 3.59, 22.88], [-8.45, 2.39, 24.57], [0.0, 1.2, 24.57], [-10.13, 4.76, 26.24], [-8.44, 3.58, 26.26], [-8.44, 2.35, 27.96], [-0.02, 1.21, 27.93], [-0.13, 4.51, 29.29], [-8.5, 3.61, 29.59], [-4.11, 0.68, 53.01], [-3.44, 3.16, 51.9], [-5.99, 3.91, 51.93], [-1.87, 2.44, 51.07], [-4.37, 4.73, 51.32], [-2.73, 0.74, 50.72], [-5.29, 1.52, 50.75], [-4.65, 4.0, 49.51], [-2.1, 3.14, 49.3], [-6.52, 0.78, 48.21], [-3.96, 1.58, 48.2], [-4.86, 4.72, 47.64], [-2.33, 2.35, 47.58], [-5.76, 3.11, 47.01], [-3.21, 3.93, 47.0], [-2.55, 1.62, 45.83], [-5.05, 0.69, 45.75], [-4.39, 3.16, 44.57], [-1.84, 3.98, 44.57], [-2.74, 2.35, 43.99], [-5.27, 4.74, 43.99], [-3.64, 0.72, 43.41], [-6.15, 1.54, 43.4], [-5.49, 4.01, 42.23], [-2.93, 3.08, 42.15], [-2.27, 0.77, 40.98], [-4.79, 1.59, 40.98], [-5.68, 4.74, 40.39], [-3.15, 2.35, 40.39], [-1.51, 3.11, 39.81], [-4.03, 3.93, 39.81], [-3.37, 1.62, 38.64], [-5.88, 0.69, 38.55], [-5.21, 3.16, 37.38], [-2.66, 3.98, 37.38], [-3.57, 2.36, 36.72], [-6.1, 4.73, 36.81], [-4.45, 0.71, 36.22], [-1.93, 1.5, 36.18], [-6.34, 3.97, 35.1], [-3.74, 2.85, 34.6], [-4.31, 0.37, 33.61], [-7.14, 1.21, 33.3], [-7.88, 4.29, 33.75], [-5.39, 2.03, 33.54], [-4.8, 2.57, 30.93], [-6.46, 3.52, 32.72], [-6.76, 0.84, 30.81], [-9.18, 0.68, 53.01], [-8.51, 3.16, 51.9], [-0.92, 3.91, 51.93], [-6.94, 2.44, 51.07], [-9.44, 4.73, 51.32], [-7.8, 0.74, 50.72], [-0.22, 1.52, 50.75], [-9.72, 4.0, 49.51], [-7.17, 3.14, 49.3], [-1.44, 0.78, 48.21], [-9.04, 1.58, 48.2], [-9.93, 4.72, 47.64], [-7.4, 2.35, 47.58], [-0.69, 3.11, 47.01], [-8.28, 3.93, 47.0], [-7.62, 1.62, 45.83], [-10.12, 0.69, 45.75], [-9.46, 3.16, 44.57], [-6.91, 3.98, 44.57], [-7.81, 2.35, 43.99], [-0.2, 4.74, 43.99], [-8.71, 0.72, 43.41], [-1.08, 1.54, 43.4], [-0.42, 4.01, 42.23], [-8.0, 3.08, 42.15], [-7.34, 0.77, 40.98], [-9.86, 1.59, 40.98], [-0.61, 4.74, 40.39], [-8.22, 2.35, 40.39], [-6.58, 3.11, 39.81], [-9.1, 3.93, 39.81], [-8.44, 1.62, 38.64], [-0.81, 0.69, 38.55], [-0.14, 3.16, 37.38], [-7.73, 3.98, 37.38], [-8.65, 2.39, 36.67], [-1.02, 4.73, 36.81], [-9.54, 0.72, 36.15], [-7.0, 1.51, 36.16], [-1.31, 3.89, 35.13], [-8.83, 3.1, 34.87], [-9.31, 0.14, 32.44], [-1.63, 1.09, 33.5], [-2.64, 4.24, 33.74], [-0.25, 1.8, 32.37], [-8.84, 2.51, 31.0], [-1.46, 3.39, 32.46], [-3.19, 0.66, 30.87]], "largest_force_eV_per_A": 0.061}, "notes_on_the_results": {"warnings": ["MgPdF₆'s bare levels, and so the dipole, are those of its partly filled plane, and may be far from a real surface's. So may the line-up, where the crystals hardly bond.", "The joined cell has rearranged, moving an atom of F in MgPdF₆ by 4.2 Å, and another search could end elsewhere.", "The crystals have begun to react or mix, and the values include that. These atoms have lost at least half of their shortest bonds to their own crystal, and are bonded to the other: 1 F of MgPdF₆ (from Pd to As), 2 F of MgPdF₆ (from Pd to B) and 1 F of MgPdF₆ (from Mg to As)."]}, "run_times": ["structure search with the learned potential PET-MAD and D3 (180 atoms): 479 s on 16 vCPUs (AMD EPYC).", "r²SCAN+rVV10 potentials and edges of a bulk crystal in our DFT code, 2 runs (2 to 8 atoms): 4 to 14 s each on 16 vCPUs (AMD EPYC, Intel Xeon).", "HSE06 band edges of a bulk crystal in our DFT code, 2 runs (2 to 8 atoms): 8 to 21 s each on 16 vCPUs (Intel Xeon).", "r²SCAN+rVV10 relaxation of a slab in our DFT code, 3 runs (84 to 180 atoms): 92 to 808 s each on 16 vCPUs (AMD EPYC, Intel Xeon).", "r²SCAN+rVV10 single point of a slab in our DFT code, 3 runs (84 to 180 atoms): 52 to 394 s each on 16 vCPUs (AMD EPYC, Intel Xeon)."]}